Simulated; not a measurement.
{"formula": "Ti3Te4Se2", "space_group": "P3m1", "property": "Bader charges", "method": {"name": "r²SCAN+rVV10, with Bader's analysis of the density", "program": "our DFT code", "known_error": "In our tests on over 100 crystals, our DFT code's and VASP's mean charges of an element differed by 0.01 e in the median, and by about 0.3 e at most, in perchlorates, where our DFT code's match a calculation with all the electrons."}, "notes": ["Sites are numbered by element in the order of the structure's list, and are given only where an element's atoms differ by 0.05 e or more.", "A Bader charge is not an oxidation state: in a salt it's usually smaller, and in an alloy it also counts how the atoms share the space.", "Our own script averages the atoms' charges, and gives any maximum of the density on a bond between two like atoms of a non-metal or metalloid to those atoms.", "Electrons between the atoms, as in an electride, count as an atom's unless the density has a maximum there.", "The values leave out spin–orbit coupling."], "structure": {"cell": {"a": 3.694, "c": 19.586}, "sites": [["Ti", "1a", 0, 0, 0], ["Ti", "1a", 0, 0, 0.3209], ["Ti", "1a", 0, 0, 0.6468], ["Te", "1b", "1/3", "2/3", 0.089], ["Te", "1b", "1/3", "2/3", 0.4129], ["Te", "1b", "1/3", "2/3", 0.7388], ["Te", "1c", "2/3", "1/3", 0.9114], ["Se", "1c", "2/3", "1/3", 0.2503], ["Se", "1c", "2/3", "1/3", 0.5763]], "relaxed_in": "r²SCAN+rVV10", "starting_structure": "a guess, made by putting other elements into another crystal's structure, and relaxing or resizing it with learned potentials"}, "values": {"mean_charges_e": {"Ti": 1.55, "Te": -0.7, "Se": -0.93}, "charges_of_unlike_sites_e": {"Ti1": 1.47, "Ti2": 1.59, "Ti3": 1.59, "Te1": -0.71, "Te2": -0.66, "Te3": -0.68, "Te4": -0.73}, "mean_basin_volumes_Å3": {"Ti": 10.5, "Te": 35.0, "Se": 30.0}}, "ground_state": {"method": "r²SCAN+rVV10", "program": "our DFT code", "energy_above_hull_meV_per_atom": 4, "magnetic_order": "none"}, "run_times": {"this_property": ["Our DFT code, r²SCAN+rVV10 single point with Bader charges (9 atoms, 441 k-points): 51 s on 4 vCPUs (AMD EPYC)."]}}